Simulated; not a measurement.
{"series": "Core-level shifts of Al in monoclinic ZrO₂", "what_changes": "its site, its partner and the charge", "about": "These values are gathered from the members' own records, and the series may have further members that aren't given here. A pair of members is compared in the methods that have both. The methods disagree on it if two put it in opposite orders, each by more than any stated margin, and it's otherwise too close to tell if one is within that margin. Signs are counted likewise. A percentage is null where the mean size is within the margin. Agreement between methods doesn't show that they're right.", "quantities": [{"quantity": "its Al 2p shift, against the line of Al_Zr(-1) in the same crystal, in eV", "methods_and_checks": ["Each is a ΔSCF shift in VASP, with a whole core hole, on r²SCAN's structure in a cell of 144 sites, and is positive for a higher binding energy. A small v is a vacancy. This method missed its lab check: r²SCAN's shifts of hosts' atoms were a mean 56% off those measured for the same bonds at surfaces, at interfaces and in films, mostly too large at charged defects and too small at neutral ones, and its shifts of guests were 89% off. That of Si–H in silicon had the wrong sign, and no metal's line was checked. In our tests on a few gas molecules, the frozen core of this PAW file for Al put two Al 2p shifts a mean 0.15 eV (12%) off all-electron ΔSCF's in PySCF."], "members": [{"member": "Al_Zr–Al_Zr(-2), its first Al", "note": "The Al has 5 O at 1.85 to 2.00 Å.", "r²SCAN": -0.26, "HSE06": -0.26, "PBEsol": -0.23}, {"member": "Al_Zr–Al_Zr(-2), its second Al", "note": "The Al has 6 O at 1.87 to 2.26 Å.", "r²SCAN": -0.4, "HSE06": -0.43, "PBEsol": -0.38}, {"member": "Al_Zr–Al_Zr(0)", "note": "The Al has 6 O at 1.84 to 2.20 Å.", "r²SCAN": -0.42, "HSE06": -0.43, "PBEsol": -0.39}, {"member": "Al_Zr–C_O(+1)", "note": "The Al has 4 O at 1.83 to 1.94 Å and 1 C at 1.92 Å. The empty site of O is of kind 2 of 2, which has 3 Zr at 2.05 to 2.16 Å in the perfect crystal.", "r²SCAN": -0.99, "HSE06": -1.0, "PBEsol": -0.89}, {"member": "Al_Zr–C_O(+3)", "note": "The Al has 4 O at 1.81 to 1.91 Å and 1 C at 1.94 Å. The empty site of O is of kind 2 of 2, which has 3 Zr at 2.05 to 2.16 Å in the perfect crystal.", "r²SCAN": -0.11, "HSE06": -0.06, "PBEsol": -0.11}, {"member": "Al_Zr–Ca_Zr(-3)", "note": "The Al has 6 O at 1.83 to 2.12 Å.", "r²SCAN": -0.59, "HSE06": -0.61, "PBEsol": -0.57}, {"member": "Al_Zr–Cl_O(0)", "note": "The Al has 5 O at 1.81 to 2.03 Å and 1 Cl at 2.30 Å. The site of O that holds Cl is of kind 2 of 2, which has 3 Zr at 2.05 to 2.16 Å in the perfect crystal.", "r²SCAN": -0.04, "HSE06": -0.04, "PBEsol": -0.04}, {"member": "Al_Zr–F_O(0)", "note": "The Al has 5 O at 1.84 to 2.00 Å and 1 F at 2.36 Å. The site of O that holds F is of kind 2 of 2, which has 3 Zr at 2.05 to 2.16 Å in the perfect crystal.", "r²SCAN": 0.27, "HSE06": 0.29, "PBEsol": 0.26}, {"member": "Al_Zr–F_i(-2)", "note": "The Al has 5 O at 1.83 to 2.14 Å. The empty site of O is of kind 2 of 2, which has 3 Zr at 2.05 to 2.16 Å in the perfect crystal.", "r²SCAN": -0.19, "HSE06": -0.17, "PBEsol": -0.16}, {"member": "Al_Zr–Ga_Zr(-2)", "note": "The Al has 6 O at 1.87 to 2.24 Å.", "r²SCAN": -0.39, "HSE06": -0.41, "PBEsol": -0.37}, {"member": "Al_Zr–Ga_Zr(0)", "note": "The Al has 6 O at 1.85 to 2.16 Å.", "r²SCAN": -0.34, "HSE06": -0.34, "PBEsol": -0.33}, {"member": "Al_Zr–Ge_Zr(-1)", "note": "The Al has 6 O at 1.88 to 2.23 Å.", "r²SCAN": -0.28, "HSE06": -0.3, "PBEsol": -0.26}, {"member": "Al_Zr–Ge_Zr(-3)", "note": "The Al has 6 O at 1.86 to 2.07 Å.", "r²SCAN": -0.39, "HSE06": -0.41, "PBEsol": -0.39}, {"member": "Al_Zr–H_i(-2)", "note": "The Al has 5 O at 1.86 to 2.04 Å.", "r²SCAN": -0.49, "HSE06": -0.5, "PBEsol": -0.47}, {"member": "Al_Zr–H_i(0)", "note": "The Al has 6 O at 1.87 to 2.13 Å.", "r²SCAN": 0.15, "HSE06": 0.16, "PBEsol": 0.14}, {"member": "Al_Zr–Hf_Zr(-1)", "note": "The Al has 6 O at 1.86 to 2.13 Å.", "r²SCAN": 0.01, "HSE06": 0.01, "PBEsol": 0.01}, {"member": "Al_Zr–La_Zr(-2)", "note": "The Al has 6 O at 1.84 to 2.11 Å.", "r²SCAN": -0.41, "HSE06": -0.42, "PBEsol": -0.39}, {"member": "Al_Zr–N_O(+2)", "note": "The Al has 4 O at 1.82 to 1.91 Å and 1 N at 1.90 Å. The empty site of O is of kind 2 of 2, which has 3 Zr at 2.05 to 2.16 Å in the perfect crystal.", "r²SCAN": -0.02, "HSE06": 0.0, "PBEsol": 0.01}, {"member": "Al_Zr–Si_Zr(-1)", "note": "The Al has 6 O at 1.86 to 2.00 Å.", "r²SCAN": -0.2, "HSE06": -0.21, "PBEsol": -0.2}, {"member": "Al_Zr–Sr_Zr(-3)", "note": "The Al has 6 O at 1.81 to 2.17 Å.", "r²SCAN": -0.63, "HSE06": -0.65, "PBEsol": -0.61}, {"member": "Al_Zr–Ta_Zr(0)", "note": "The Al has 6 O at 1.86 to 2.09 Å.", "r²SCAN": 0.14, "HSE06": 0.14, "PBEsol": 0.13}, {"member": "Al_Zr–Y_Zr(-2)", "note": "The Al has 6 O at 1.87 to 2.11 Å.", "r²SCAN": -0.33, "HSE06": -0.35, "PBEsol": -0.32}, {"member": "Al_Zr–v_O(+1)", "note": "The Al has 5 O at 1.82 to 2.02 Å. The empty site of O is of kind 2 of 2, which has 3 Zr at 2.05 to 2.16 Å in the perfect crystal.", "r²SCAN": 0.33, "HSE06": 0.36, "PBEsol": 0.33}, {"member": "Al_Zr–v_O(-1)", "note": "The Al has 5 O at 1.85 to 2.01 Å. The empty site of O is of kind 1 of 2, which has 4 Zr at 2.15 to 2.27 Å in the perfect crystal.", "r²SCAN": -0.27, "HSE06": -0.25, "PBEsol": -0.25}], "agreement": {"margin": 0.1, "all methods": {"on_each_member's_sign": {"agree": 20, "disagree": 0, "too_close_to_tell": 4}, "on_each_pair's_order": {"agree": 222, "disagree": 0, "too_close_to_tell": 54}}, "HSE06 against r²SCAN": {"on_each_member's_sign": {"agree": 20, "disagree": 0, "too_close_to_tell": 4}, "on_each_pair's_order": {"agree": 222, "disagree": 0, "too_close_to_tell": 54}, "mean_difference": -0.00125, "mean_absolute_difference_as_percent_of_the_mean_size": 4.8, "mean_absolute_difference_in_changes_between_members_as_percent_of_their_mean_size": 6.4}, "PBEsol against r²SCAN": {"on_each_member's_sign": {"agree": 21, "disagree": 0, "too_close_to_tell": 3}, "on_each_pair's_order": {"agree": 223, "disagree": 0, "too_close_to_tell": 53}, "mean_difference": 0.0154, "mean_absolute_difference_as_percent_of_the_mean_size": 5.6, "mean_absolute_difference_in_changes_between_members_as_percent_of_their_mean_size": 6.3}}}]}